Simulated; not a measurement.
{"material": "P4/mmm CoPt(001) on Fm-3m GeTe(100)", "family": "metals on semiconductors and insulators", "design": {"substrate": "GeTe Fm-3m", "film": "CoPt", "fit": 1}, "method": "One abrupt interface between two stoichiometric slabs in vacuum, at 0 K, with the film strained to the substrate. Indices are on the axes of each space group's standard setting. Each crystal was relaxed beforehand in r²SCAN+rVV10 in VASP. The learned potential PET-MAD ranked its faces and endings, and with D3 chose the arrangement, and but for magnetic metals and some other magnets set the film's thinning and inner displacements and each slab's far face, which DFT holds as they are. r²SCAN+rVV10 in our DFT code (PAW, 480 eV, dipole correction) relaxed up to 6 Å on each side of the interface, and the same atoms of each slab alone, for up to three pairs of endings. The values are those of the pair with the highest work of separation less the cost of its two cuts, which is the potential's less what the bare slabs gain in DFT. Band edges are those of the unstrained bulk crystals in HSE06, plus any spin–orbit shift from r²SCAN in VASP, lined up by the atoms' potentials in each slab's middle, and followed to the interface along any field there.", "check_against_measurements": {"summary": "The barriers were compared with published measurements on 249 pairs, whatever face was measured and with a pair's two barriers related by its measured gap, and were 0.45 eV off for electrons and 0.53 for holes (root mean square), with the largest misses on wide gaps. Their differences between two substrates under one metal beat predicting none, though for electrons only narrowly without the gaps of over 5 eV, but those between two metals on one substrate didn't: they were 0.44 eV off against 0.38, though 70% of those measured at 0.2 eV or more had the right sign. The works were compared with those of 62 pairs, mostly from liquid drops on ceramics or glass and then raised by 28% (the median by which the solid metals' calculated surface energies exceed their liquids' measured surface tensions), and were 0.76 J/m² too high on average, most of all on nitrides, SiC and diamond, and their differences were worse than predicting none (1.04 against 0.54 J/m²). The dipole is unchecked. Where two metals' barriers were calculated to differ by 0.65 eV or more, the measured difference was typically a third of that, so a ranking of metals is the calculation's, and may not hold in real contacts. The 25 electron barriers that were calculated at 0.6 eV or less, with 1.5 eV or more for holes, were 0.5 eV too low on average. About a fifth of the library was added after this comparison: most of its magnets, ordered alloys and semimetals, every crystal of over 24 atoms, and those with Pr, Nd or a noble gas. Eleven electron barriers with those metals, seven of them Cr's, were then 0.77 eV off, or 0.43 without Cr on BN, which was 2.2 eV too low. Three more were stopped unfinished.", "properties": {"electron barrier": {"bar": "missed, with an error in a change of substrate of 0.63 eV, against a bar of 0.40 and 1.31 for predicting no change", "least_change_taken_as_resolved": "0.65 eV"}, "hole barrier": {"bar": "missed, with an error in a change of substrate of 0.80 eV, against a bar of 0.40 and 1.71 for predicting no change", "least_change_taken_as_resolved": "0.8 eV"}}, "failed": {"a barrier's change between two metals on one substrate": "an error of 0.44 eV, against a bar of 0.40 and 0.38 for predicting no change", "work of separation": "an error in a change of 1.04 J/m², against a bar of 0.45 and 0.54 for predicting no change"}}, "known_limit": "Against measurements of liquid metals on crystals with a gap, this method's works of separation did worse than predicting no change. They are those of ideal, clean faces, and can be many times the measured ones, above all on diamond, SiC and nitrides. Our DFT code often warns that a k-mesh, which is shifted off Γ, lacks the crystal's symmetry. For 107 bulk crystals with that warning, the HSE06 gaps were within 0.1 eV of VASP's. Its effect on the slabs is untested.", "warnings": ["Spin–orbit coupling may close or invert GeTe's gap, which these edges don't allow for, so they may be out by a few tenths of an eV.", "Nothing tests how far the two crystals would react in time, or whether this interface could be grown. Other faces, endings or oxygen contents can give very different values."], "caution": "Some of these results are doubtful; see the notes after them.", "substrate": {"formula": "GeTe", "space_group": "Fm-3m", "lattice_lengths_A": [5.945, 5.945, 5.945], "face": "(100)", "cells_in_the_ending": 1, "outer_planes_before_relaxing": "GeTe, GeTe at 3.0 Å", "on_the_relaxed_bare_face": "each element's outermost atom lies at a depth of 0.0 Å for Te and 0.2 Å for Ge", "hse06_gap_eV": 0.28, "r2scan_rvv10_gap_without_spin_orbit_coupling_eV": 0.12, "spin_orbit_coupling_included": true, "bare_ionisation_energy_eV": 4.3, "bare_electron_affinity_eV": 4.02}, "film": {"formula": "CoPt", "space_group": "P4/mmm", "lattice_lengths_A": [2.672, 2.672, 3.711], "face": "(001)", "cells_in_the_ending": 1, "outer_planes_before_relaxing": "Co, Pt at 1.9 Å", "on_the_relaxed_bare_face": "each element's outermost atom lies at a depth of 0.0 Å for Co and 1.8 Å for Pt", "note": "The lattice lengths are the unstrained crystal's, and the bare levels the strained film's.", "bare_work_function_eV": 4.52}, "fit": "5 cells of CoPt(001) on 2 of GeTe(100), with [2-10] along [001], in 35.3 Å² and 72 atoms; the film is strained by −0.5% and −0.5% in the plane and +0.5% along its normal", "values": {"electron_barrier_eV": 0.25, "hole_barrier_eV": 0.03, "work_of_separation_J_per_m2": 2.18, "shortest_distance_across_A": 2.39, "interface_dipole_eV": 0.25}, "standard_errors": {"electron_barrier_eV": 0.2, "hole_barrier_eV": 0.2, "interface_dipole_eV": 0.2}, "definitions": {"electron_barrier_eV": "The substrate's conduction edge less the Fermi level.", "hole_barrier_eV": "The Fermi level less the substrate's valence edge.", "work_of_separation_J_per_m2": "The energy to part the interface into two relaxed slabs, with the film still strained.", "shortest_distance_across_A": "The shortest distance between an atom of the substrate and one of the film.", "interface_dipole_eV": "How far joining raises the film's levels against the substrate's, from where a common vacuum level puts them.", "standard_errors": "Rough allowances for tied endings, a field in a slab, charge in r²SCAN's bands or a semimetal's gap on the k-mesh. They aren't statistical, and leave out the method's own error."}, "search": ["the learned potential PET-MAD, with D3's dispersion, relaxed 32 placings of 2 pairs of endings, and has a work of separation of 3.35 J/m² for this one", "GeTe ends, before relaxing and in one cell of its face, in GeTe, GeTe at 3.0 Å", "CoPt ends, before relaxing and in one cell of its face, in Co, Pt at 1.9 Å", "the potential has no spin, and was given Ni in place of Co", "in the search, ferromagnetic CoPt kept its bulk's structure throughout"], "other_endings": ["in the same DFT with CoPt ending in Pt, Co at 1.9 Å, which ranks 0.22 J/m² behind: electron barrier 0.37 eV, hole barrier −0.08 eV, dipole +0.85 eV and work of separation 1.90 J/m², with a bare work function of 5.23 eV for CoPt and Pt–Ge nearest across (its joined cell's furthest atom, of Ge, moved 0.59 Å; less sure, for charge in r²SCAN's own bands and a negative barrier)"], "bonding": "shortest distance across 2.39 Å (Co–Ge, the film's atom first); contacts within 1.17 times their covalent radii and 0.7 Å of both atoms' shortest: Co–Ge 17.0 per nm² at 2.39–2.71 Å, Co–Te 19.8 per nm² at 2.52–2.91 Å", "structure": {"cell_A": [[4.204, 4.204, 0.0], [-4.204, 4.204, 0.0], [0.0, 0.0, 50.4]], "symbols": "Ge Te Ge Te Ge Te Ge Te Ge Te Ge Te Ge Te Ge Te Ge Te Ge Te Ge Te Ge Te Ge Te Ge Te Ge Te Ge Te Pt Co Pt Co Pt Co Pt Co Pt Co Pt Co Pt Co Pt Co Pt Co Pt Co Pt Co Pt Co Pt Co Pt Co Pt Co Pt Co Pt Co Pt Co Pt Co Pt Co", "substrate_atoms": 32, "positions_from_the_learned_potential_A": [[2.1, 2.27, 7.44], [0.0, 8.29, 7.26], [-0.0, 0.09, 10.1], [-2.1, 6.2, 10.22], [2.1, 2.1, 13.24], [0.0, 0.0, 13.24], [0.0, 0.0, 16.21], [2.1, 2.1, 16.21], [2.1, 2.1, 19.18], [0.0, 0.0, 19.18], [0.0, 0.0, 22.16], [2.1, 2.1, 22.16], [-2.06, 6.07, 25.01], [0.02, 0.05, 25.11], [0.23, 0.32, 28.6], [-1.62, 6.39, 28.0], [-2.1, 2.27, 7.44], [0.0, 4.08, 7.26], [-0.0, 4.3, 10.1], [2.1, 6.2, 10.22], [2.1, 6.31, 13.24], [0.0, 4.2, 13.24], [-0.0, 4.2, 16.21], [2.1, 6.31, 16.21], [2.1, 6.31, 19.18], [-0.0, 4.2, 19.18], [-0.0, 4.2, 22.16], [2.1, 6.31, 22.16], [2.09, 6.08, 25.0], [0.03, 4.2, 25.02], [0.05, 3.24, 28.22], [1.69, 5.65, 28.38], [-1.62, 3.79, 43.14], [-2.46, 5.47, 41.27], [-1.62, 3.79, 39.41], [-2.46, 5.47, 37.54], [-1.62, 3.79, 35.67], [-2.46, 5.47, 33.81], [-1.62, 3.79, 31.94], [-2.46, 5.47, 30.08], [0.9, 2.94, 43.14], [0.06, 4.63, 41.27], [0.9, 2.94, 39.41], [0.06, 4.63, 37.54], [0.9, 2.94, 35.67], [0.06, 4.63, 33.81], [0.9, 2.94, 31.94], [0.06, 4.63, 30.08], [1.74, 5.47, 43.14], [0.9, 7.15, 41.27], [1.74, 5.47, 39.41], [0.9, 7.15, 37.54], [1.74, 5.47, 35.67], [0.9, 7.15, 33.81], [1.74, 5.47, 31.94], [0.9, 7.15, 30.08], [0.06, 0.42, 43.14], [-0.78, 2.1, 41.27], [0.06, 0.42, 39.41], [-0.78, 2.1, 37.54], [0.06, 0.42, 35.67], [-0.78, 2.1, 33.81], [0.06, 0.42, 31.94], [-0.78, 2.1, 30.08], [-0.78, 6.31, 43.14], [2.58, 3.79, 41.27], [-0.78, 6.31, 39.41], [2.58, 3.79, 37.54], [-0.78, 6.31, 35.67], [2.58, 3.79, 33.81], [-0.78, 6.31, 31.94], [2.58, 3.79, 30.08]], "relaxed_positions_A": [[2.1, 2.27, 7.44], [0.0, 8.29, 7.26], [-0.0, 0.09, 10.1], [-2.1, 6.2, 10.22], [2.1, 2.1, 13.24], [0.0, 0.0, 13.24], [0.0, 0.0, 16.21], [2.1, 2.1, 16.21], [2.1, 2.1, 19.18], [0.0, 0.0, 19.18], [0.0, 0.0, 22.16], [2.1, 2.1, 22.16], [-2.1, 6.04, 24.97], [0.01, -0.02, 25.03], [0.26, 0.29, 28.44], [-1.5, 6.17, 28.06], [-2.1, 2.27, 7.44], [0.0, 4.08, 7.26], [-0.0, 4.3, 10.1], [2.1, 6.2, 10.22], [2.1, 6.31, 13.24], [0.0, 4.2, 13.24], [0.0, 4.2, 16.21], [2.1, 6.31, 16.21], [2.1, 6.31, 19.18], [0.0, 4.2, 19.18], [0.0, 4.2, 22.16], [2.1, 6.31, 22.16], [2.1, 6.06, 24.98], [0.01, 4.16, 25.01], [0.26, 3.18, 28.24], [1.79, 5.76, 28.33], [-1.64, 3.8, 43.18], [-2.48, 5.48, 41.31], [-1.64, 3.8, 39.45], [-2.48, 5.48, 37.58], [-1.64, 3.8, 35.72], [-2.48, 5.49, 33.86], [-1.63, 3.8, 32.0], [-2.53, 5.42, 30.23], [0.88, 2.96, 43.18], [0.04, 4.64, 41.31], [0.88, 2.96, 39.45], [0.04, 4.64, 37.58], [0.88, 2.96, 35.72], [0.05, 4.65, 33.86], [0.89, 2.97, 31.96], [-0.05, 4.68, 30.1], [1.72, 5.48, 43.18], [0.88, 7.17, 41.31], [1.72, 5.48, 39.45], [0.88, 7.17, 37.58], [1.72, 5.48, 35.72], [0.88, 7.16, 33.86], [1.72, 5.48, 31.97], [0.88, 7.21, 30.22], [0.04, 0.44, 43.18], [-0.8, 2.12, 41.31], [0.04, 0.44, 39.45], [-0.8, 2.12, 37.58], [0.04, 0.44, 35.72], [-0.8, 2.12, 33.86], [0.03, 0.44, 32.02], [-0.73, 2.13, 30.17], [-0.8, 6.32, 43.18], [2.56, 3.8, 41.31], [-0.8, 6.32, 39.45], [2.56, 3.8, 37.58], [-0.8, 6.32, 35.72], [2.55, 3.8, 33.87], [-0.81, 6.33, 31.99], [2.56, 3.81, 30.05]], "largest_force_eV_per_A": 0.062}, "notes_on_the_results": {"warnings": ["The Fermi level has reached r²SCAN's own valence band, whose carriers hold it back, so the barriers are less sure. The edges are read just behind the relaxed atoms."]}, "run_times": ["structure search with the learned potential PET-MAD and D3 (72 atoms): 132 s on 16 vCPUs (AMD EPYC).", "r²SCAN+rVV10 potentials and edges of a bulk crystal in our DFT code (2 atoms): 3 s on 16 vCPUs (AMD EPYC).", "HSE06 band edges of a bulk crystal in our DFT code (2 atoms): 5 s on 16 vCPUs (AMD EPYC).", "r²SCAN+rVV10 relaxation of a slab in our DFT code, 5 runs (32 to 72 atoms): 194 to 1,301 s each on 16 vCPUs (AMD EPYC, Intel Xeon).", "r²SCAN+rVV10 single point of a slab in our DFT code, 2 runs (72 atoms): 440 to 724 s each on 60 vCPUs (AMD EPYC).", "r²SCAN+rVV10 single point of a slab in our DFT code, 3 runs (32 to 40 atoms): 34 to 237 s each on 16 vCPUs (AMD EPYC, Intel Xeon)."]}